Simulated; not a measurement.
{"property": "nucleation of a metal on a surface: a small cluster, flat against heaped", "metal": "W", "atoms": 5, "substrate": "bare monoclinic HfO₂(-111)", "series": ["W clusters on bare monoclinic HfO₂(-111), by the number of atoms", "Clusters of 5 atoms on bare monoclinic HfO₂(-111), by the metal", "Clusters of 5 W atoms, by the substrate"], "slab": "The slab was cut from the bulk crystal, with 3 trilayers, of which the lowest is held. Its back is bare and relaxed. Its cell has 108 atoms.", "method": "Plane-wave PAW DFT, with a dipole correction, a 2×2 k-mesh and 0.03 eV of Gaussian smearing, from which the energies are extrapolated to none. r²SCAN+rVV10 (cutoff 570 eV) chose the structures. PBEsol (510 eV) and rev-vdW-DF2 (510 eV) relaxed those again wherever they give a value, with no wider search. All are on r²SCAN+rVV10's lattice. In the DFT code each final energy had a search for lower electronic states with collinear spins, which doesn't try every magnetic order. There is no spin–orbit, zero-point or thermal term, and no vibrations were calculated. The free atom is in each method's lowest state, which needn't be the real atom's.", "search": "The learned potentials PET-MAD-S v1.6.0 and PET-OMat-S v1.0.0 (with D3) and a third one relaxed 490 random, grown and altered starts, and any that split or came within 4.3 Å of its periodic image was dropped. r²SCAN+rVV10 at 450 eV on a 1×1 k-mesh shifted off Γ began to relax 24 of their low structures, and went on with 9, of which 4 had the full settings. A potential also chose some of the relaxations' steps, but every structure here ends on DFT's own forces (at most 0.06 eV/Å, or 0.08 in the other relaxed methods).", "definitions": "A cluster is heaped if an atom sits on top of others, or stands over 1.2 Å above one and clearly further from the slab, so an upright one counts. Any other is called flat, and can be tilted, puckered or even three-dimensional. Either may be a saddle. One under which a bond of the slab has parted counts apart, as reacted. Reactions, alloying and defects weren't searched for. But for their difference, the energies are of the lower of flat and heaped, and a positive binding is a gain.", "known_errors": "This method missed our own marks against measurements. In r²SCAN+rVV10, dimers' binding on metals had a median error of 47% (0.09 eV; always guessing the measured median gives 34%), too strong in 6 of 14, with the right sign in 10 of 11 changes over 0.1 eV. Lone atoms' binding, nearly all on metals, had a median error of 26% (0.53 eV; always guessing the measured median gives 15%), too strong in 21 of 26, with the right sign in 48 of 62 changes over 0.1 eV. Whether the flat cluster of six is the lower gave the observed wetting in 50 of 59 pairs, and wrongly said 'wets' in 9 and 'does not wet' in 0, while guessing that metals alone are wetted gets 50. No nitride, silica or passivated face was among these. A search of twice the effort from another seed, on 25 random pairs of this sort, ended over 0.1 eV lower for 8 of 129 structures and as much higher for 1 (by at most 1.2 eV, or 11% of that one's binding against free atoms). It found 6 forms that the first hadn't, and missed 3. With a denser mesh (and a metal one layer thicker) or a wider sheet, the binding per atom of 12 clusters of four against free atoms moved by at most 0.09 eV (2%). Heaped less flat moved by at most 0.11 eV (10% of its mean size), but for one case whose new search missed the lowest heap, by 2.0 eV.", "doubts": ["Some of these results are doubtful; see the notes after them."], "energies_eV": {"heaped less flat, for the whole cluster (positive if flat is lower)": {"r²SCAN+rVV10": -1.13, "PBEsol": -1.3, "rev-vdW-DF2": -1.29}, "binding per atom, against lone adatoms": {"r²SCAN+rVV10": 3.02, "PBEsol": 3.36, "rev-vdW-DF2": 3.27}, "binding of the last atom, against a lone adatom": {"r²SCAN+rVV10": 3.75, "PBEsol": 4.39, "rev-vdW-DF2": 4.24}, "energy per atom over the bulk metal": {"r²SCAN+rVV10": 3.06, "PBEsol": 2.97, "rev-vdW-DF2": 2.83}, "binding per atom, against free atoms": {"r²SCAN+rVV10": 5.3, "PBEsol": 6.17, "rev-vdW-DF2": 5.9}, "binding against two clusters, of 3 and 2 atoms": {"r²SCAN+rVV10": 4.95, "PBEsol": 5.23, "rev-vdW-DF2": 5.02}}, "agreement_on_the_sign": {"heaped less flat, for the whole cluster (positive if flat is lower)": "all 3 methods agree", "binding per atom, against lone adatoms": "all 3 methods agree"}, "reacted_over_the_lowest_intact_in_r²SCAN+rVV10_eV": -0.05, "structures_in_r²SCAN+rVV10": {"surface_cell_ang": [[11.87, 0.0], [-4.94, 11.03]], "flat": {"shape": "planar", "raised_atoms": 0, "distances_between_neighbours_ang": [2.3, 2.35, 2.44, 2.51, 2.58, 2.66, 2.87], "each_atom's_nearest_in_the_slab_ang": ["O 2.10", "O 2.20", "O 2.02", "O 2.08", "O 2.04"], "heights_over_the_clean_slab's_highest_atom_but_H_ang": [0.79, 1.42, 1.29, 1.08, 1.46], "largest_move_of_a_slab_atom_but_H_ang": 0.75, "bader_charge_e": 0.89, "atoms'_Hirshfeld_moments_muB": [0.2, -0.8, 0.7, 0.1, -0.4], "moment_of_the_cell_muB": 0.0, "highest_filled_and_lowest_empty_level_on_the_mesh_from_the_vacuum_eV": [-4.33, -3.61], "binding_within_the_cluster_lifted_off_and_frozen_eV": 15.65, "binding_of_that_frozen_cluster_to_the_slab_eV": 9.7, "distance_to_its_periodic_image_ang": 7.9, "atoms_from_its_middle_ang": ["W -0.45 0.90 -0.42", "W -2.41 -0.54 0.21", "W -0.56 -1.92 0.08", "W 1.60 -0.38 -0.12", "W 1.81 1.93 0.25"], "nearest_slab_atoms_ang": ["O -0.86 -3.48 -1.15", "O 2.49 2.88 -1.43", "O 2.67 -1.19 -1.71", "O -0.65 1.19 -2.48", "O -3.74 -0.91 -1.50", "O -0.54 3.45 -1.14", "Hf 0.49 -0.69 -2.65", "Hf -2.67 0.66 -2.43", "Hf 3.67 0.84 -1.97", "Hf -2.60 -2.74 -2.10", "Hf 0.69 2.81 -2.64", "O -1.50 -1.24 -2.87"]}, "heaped": {"shape": "three-dimensional", "raised_atoms": 2, "distances_between_neighbours_ang": [2.33, 2.36, 2.39, 2.42, 2.44, 2.49, 2.79, 2.89, 3.01], "each_atom's_nearest_in_the_slab_ang": ["O 2.04", "O 4.23", "O 2.22, O 2.26", "O 2.07", "O 3.30"], "heights_over_the_clean_slab's_highest_atom_but_H_ang": [1.19, 2.98, 0.86, 1.16, 2.07], "largest_move_of_a_slab_atom_but_H_ang": 0.59, "bader_charge_e": 0.66, "atoms'_Hirshfeld_moments_muB": [0.2, -0.4, 0.1, 0.3, -0.2], "moment_of_the_cell_muB": 0.0, "highest_filled_and_lowest_empty_level_on_the_mesh_from_the_vacuum_eV": [-3.69, -2.98], "binding_within_the_cluster_lifted_off_and_frozen_eV": 18.65, "binding_of_that_frozen_cluster_to_the_slab_eV": 7.83, "distance_to_its_periodic_image_ang": 8.4, "atoms_from_its_middle_ang": ["W -0.32 -1.57 -0.46", "W 0.53 0.53 1.33", "W -0.24 1.41 -0.79", "W 1.78 -0.49 -0.50", "W -1.75 0.12 0.42"], "nearest_slab_atoms_ang": ["O -0.77 -3.23 -1.57", "O 2.96 -0.97 -2.13", "O -0.30 3.49 -1.58", "O -0.44 1.39 -3.04", "Hf 0.66 -0.42 -3.02", "O -1.32 -1.03 -3.14", "Hf -2.48 0.77 -2.77", "Hf 0.95 2.98 -3.20", "Hf -2.50 -2.58 -2.61", "O -3.65 -0.79 -2.12", "Hf 3.85 1.12 -2.50"]}, "reacted": {"shape": "three-dimensional", "distances_between_neighbours_ang": [2.33, 2.39, 2.44, 2.44, 2.57, 2.58, 2.87, 3.02, 3.02], "each_atom's_nearest_in_the_slab_ang": ["O 2.16, O 2.31", "O 1.99", "O 2.15", "O 2.07, O 2.17", "Hf 4.14"], "heights_over_the_clean_slab's_highest_atom_but_H_ang": [0.75, 1.21, 1.44, 0.82, 2.79], "slab_bonds_parted": {"Hf–O": 1}, "largest_move_of_a_slab_atom_but_H_ang": 1.5, "bader_charge_e": 1.01, "atoms'_Hirshfeld_moments_muB": [0.0, 0.0, 0.0, 0.0, 0.0], "moment_of_the_cell_muB": 0.0, "highest_filled_and_lowest_empty_level_on_the_mesh_from_the_vacuum_eV": [-3.78, -3.04], "distance_to_its_periodic_image_ang": 8.1, "atoms_from_its_middle_ang": ["W 1.02 1.06 -0.65", "W -1.18 1.69 -0.19", "W -1.32 -0.73 0.04", "W 0.92 -1.81 -0.59", "W 0.57 -0.20 1.39"], "nearest_slab_atoms_ang": ["O -1.82 3.36 -1.07", "O 0.99 -3.77 -1.26", "O -2.07 -1.58 -1.79", "O 1.49 3.04 -1.37", "O 0.47 -1.69 -2.71", "O 1.32 0.82 -2.93", "Hf -0.68 0.07 -2.55", "Hf 2.50 -0.97 -2.81", "Hf -0.86 -3.30 -2.31", "Hf 2.62 2.45 -2.99", "Hf -3.10 2.71 -2.63"]}}, "lone_adatom": {"binding_against_the_free_atom_eV": {"r²SCAN+rVV10": 2.27, "PBEsol": 2.81, "rev-vdW-DF2": 2.63}, "in_r²SCAN+rVV10": {"each_atom's_nearest_in_the_slab_ang": ["O 1.96, O 2.10"], "heights_over_the_clean_slab's_highest_atom_but_H_ang": [0.57], "largest_move_of_a_slab_atom_but_H_ang": 0.41, "bader_charge_e": 0.36, "atoms'_Hirshfeld_moments_muB": [1.6], "moment_of_the_cell_muB": 2.0, "highest_filled_and_lowest_empty_level_on_the_mesh_from_the_vacuum_eV": [-4.25, -3.09]}}, "free_atom's_unpaired_electrons": {"r²SCAN+rVV10": 6.0, "PBEsol": 6.0, "rev-vdW-DF2": 6.0, "HSE06+D3(BJ)": 6.0}, "bulk_metal_cohesive_energy_eV": {"r²SCAN+rVV10": 8.35, "PBEsol": 9.14, "rev-vdW-DF2": 8.73}, "clean_slab_in_r²SCAN+rVV10": {"band_edges_from_the_vacuum_on_a_2x2_mesh_through_Gamma_eV": [-6.84, -2.35]}, "other_runs": "Those of the lone adatom, the clean slab and the other references are in this pair's record of two atoms, and each smaller cluster's in its own.", "notes_on_the_results": {"doubts": ["With 1, 2, 3 and 5 W a reacted structure lies lower in r²SCAN+rVV10, so the intact ones that the energies use are only metastable."]}, "run_times": ["relaxations with a learned potential, and not DFT, 5 runs (113 atoms): 1 to 14 s each on one shared H100.", "search for a cluster's structures on the learned potential PET-MAD-S v1.6.0 (113 atoms): 1,265 s on 8 vCPUs (AMD EPYC).", "search for a cluster's structures on the learned potential PET-OMat-S v1.0.0 (113 atoms): 656 s on 8 vCPUs (Intel Xeon).", "r²SCAN+rVV10 points of a first look at a cluster, in the DFT code, 9 runs (113 atoms): 415 to 1,246 s each on 8 vCPUs (AMD EPYC).", "r²SCAN+rVV10 points of a first look at a cluster (first steps chosen on PET-OMat-S v1.0.0, corrected to them), in the DFT code, 10 runs (113 atoms): 567 to 1,277 s each on 8 vCPUs (AMD EPYC).", "r²SCAN+rVV10 points of a first look at a cluster (first steps chosen on PET-MAD-S v1.6.0, corrected to them), in the DFT code, 5 runs (113 atoms): 570 to 1,703 s each on 8 vCPUs (AMD EPYC).", "r²SCAN+rVV10 points that relax a cluster, in the DFT code, 5 runs (113 atoms): 418 to 657 s each on 8 vCPUs (AMD EPYC).", "r²SCAN+rVV10 points that relax a cluster (first steps chosen on PET-OMat-S v1.0.0, corrected to them), in the DFT code, 2 runs (113 atoms): 491 to 1,348 s each on 8 vCPUs (AMD EPYC).", "r²SCAN+rVV10 points that relax a cluster (first steps chosen on PET-MAD-S v1.6.0, corrected to them), in the DFT code, 2 runs (113 atoms): 218 to 672 s each on 8 vCPUs (AMD EPYC).", "r²SCAN+rVV10 points that relax a cluster, with the search for lower states, in the DFT code, 3 runs (113 atoms): 1,554 to 1,922 s each on 16 vCPUs (AMD EPYC).", "r²SCAN+rVV10 points that relax a cluster, with the search for lower states (first steps chosen on PET-MAD-S v1.6.0, corrected to them), in the DFT code (113 atoms): 2,246 s on 16 vCPUs (AMD EPYC).", "PBEsol points that relax a cluster, with the search for lower states, in the DFT code, 2 runs (113 atoms): 989 to 1,350 s each on 16 vCPUs (AMD EPYC).", "rev-vdW-DF2 points that relax a cluster, with the search for lower states, in the DFT code, 2 runs (113 atoms): 773 to 1,487 s each on 16 vCPUs (AMD EPYC).", "r²SCAN+rVV10 single points of a cluster lifted off its slab, with the search for lower states, in the DFT code, 2 runs (5 atoms): 304 to 509 s each on 8 vCPUs (AMD EPYC)."]}